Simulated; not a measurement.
{"formula": "Al2SbTe4", "space_group": "P4/nnc", "property": "lattice thermal conductivity", "of": {"temperature_K": 600}, "method": {"name": "the phonons' Boltzmann equation with three-phonon, four-phonon and isotope scattering, and wave-like tunnelling between branches, on forces from r²SCAN+rVV10", "program": "The DFT code, phono3py 4.13 and FourPhonon 1.3, with our own scripts for the force constants", "known_error": "In our test of r²SCAN near 300 K on 44 crystals that are bonded in three dimensions, it lay typically 13% above single crystals' measured values and 50% above polycrystals', and one in ten was off by a factor of 2."}, "notes": ["The crystal is taken as perfectly ordered, and any mixing of its elements on one kind of site, as in a solid solution, would usually lower the conductivity, and greatly if their masses differ widely.", "The conductivity is a mean over directions, for the perfect lattice as it is at 0 K, whether or not that survives to this temperature.", "The force constants were fitted to the forces in 50 randomly displaced supercells, with Born charges found by perturbation theory with r²SCAN.", "The strongest bonds set the cubic forces' share, which says little of a loosely held atom.", "The carriers' medians are weighted by the heat that each mode carries, and that of the free path needn't be the product of the other two. These medians follow whichever modes still carry the heat, so more scattering can raise them.", "Branches are counted from the lowest at each wavevector.", "The phonons' mesh has 245 wavevectors, and a listed mode's share of the heat is that of all its equivalent wavevectors together. The modes nearest Γ also stand for the longer waves that the mesh misses, so their shares, and those of the lowest frequencies, depend on the mesh.", "Tunnelling between branches is in the conductivity, and is left out of the shares of the heat and of the medians.", "Wavevectors q are in the reciprocal axes of the conventional cell.", "The values leave out spin–orbit coupling.", "The remaining notes are on the crystal's structure and ground state.", "The gap in r²SCAN+rVV10 is typically 20 to 30% too narrow, by our tests.", "With spin–orbit coupling a gap in r²SCAN+rVV10 is usually too narrow, so it needn't be nearer the real one than the gap without."], "caution": "The crystal's structure or ground state is in some doubt; see the notes after the results.", "structure": {"origin_choice": 2, "cell": {"a": 8.251, "c": 13.452}, "sites": [["Al", "4c", 0.25, 0.75, 0.75], ["Al", "4d", 0.25, 0.75, 0], ["Sb", "4e", 0.25, 0.25, 0.1367], ["Te", "16k", 0.0709, 0.5815, 0.1259]], "relaxed_in": "r²SCAN+rVV10", "starting_structure": "a guess, made by putting other elements into another crystal's structure, and relaxing or resizing it with learned potentials"}, "values": {"conductivity_W_per_m_K": 0.91, "conductivity_by_axis_W_per_m_K": {"a": 0.72, "b": 0.72, "c": 1.3}, "isotopically_pure_conductivity_W_per_m_K": 0.92, "conductivity_in_100_nm_grains_W_per_m_K": 0.68, "conductivity_by_axis_within_one_100_nm_grain_W_per_m_K": {"a": 0.54, "b": 0.54, "c": 0.94}, "frequency_below_which_heat_is_carried_in_100_nm_grains_cm-1": {"50%": 30, "90%": 119}, "percent_of_heat_by_the_lowest_three_branches_in_100_nm_grains": 55, "lattice_thermal_diffusivity_mm2_per_s": 0.73, "isochoric_heat_capacity_MJ_per_m3_K": 1.25, "heat_carriers": {"median_free_path_nm": 30, "median_speed_km_per_s": 1.6, "median_lifetime_ps": 17, "percent_of_heat_capacity_that_carries_half_the_heat": 0.49}, "frequency_below_which_heat_is_carried_cm-1": {"50%": 23, "90%": 96}, "percent_of_heat_by_frequency_cm-1": {"0 to 20": 38, "20 to 40": 38, "40 to 60": 7, "60 to 80": 6, "80 to 100": 2, "100 to 120": 2, "120 to 140": 2, "140 to 160": 0, "over 160": 5}, "percent_of_heat_by_branch": {"1": 17, "2": 23, "3": 27, "4": 4, "5": 5, "6": 1, "7 to 84": 23}, "modes_that_carry_the_most_heat": [{"branch": 3, "at": "q = (0, 0, 1/5)", "equivalent_wavevectors": 2, "frequency_cm-1": 18, "speed_km_per_s": 3.6, "lifetime_ps": 76, "percent_of_heat": 7.4}, {"branch": 3, "at": "q = (1/7, 0, 1/5)", "equivalent_wavevectors": 8, "frequency_cm-1": 23, "speed_km_per_s": 3.0, "lifetime_ps": 22, "percent_of_heat": 5.8}, {"branch": 3, "at": "q = (1/7, 0, 0)", "equivalent_wavevectors": 4, "frequency_cm-1": 16, "speed_km_per_s": 2.7, "lifetime_ps": 33, "percent_of_heat": 4.3}, {"branch": 2, "at": "q = (1/7, 0, 1/5)", "equivalent_wavevectors": 8, "frequency_cm-1": 15, "speed_km_per_s": 1.9, "lifetime_ps": 41, "percent_of_heat": 4.3}, {"branch": 2, "at": "q = (1/7, 0, 0)", "equivalent_wavevectors": 4, "frequency_cm-1": 11, "speed_km_per_s": 1.9, "lifetime_ps": 55, "percent_of_heat": 3.8}, {"branch": 3, "at": "q = (1/7, 1/7, 1/5)", "equivalent_wavevectors": 8, "frequency_cm-1": 27, "speed_km_per_s": 2.6, "lifetime_ps": 17, "percent_of_heat": 3.2}, {"branch": 2, "at": "q = (1/7, 1/7, 1/5)", "equivalent_wavevectors": 8, "frequency_cm-1": 18, "speed_km_per_s": 1.8, "lifetime_ps": 34, "percent_of_heat": 3.0}, {"branch": 1, "at": "q = (1/7, 0, 1/5)", "equivalent_wavevectors": 8, "frequency_cm-1": 13, "speed_km_per_s": 1.6, "lifetime_ps": 35, "percent_of_heat": 2.7}], "heat_capacity_weighted_anharmonic_linewidth_percent_of_frequency": 2.9, "that_linewidth_without_four_phonon_scattering_percent": 1.8, "cubic_forces_at_classical_thermal_displacements_percent_of_harmonic": 26, "four_phonon_percent_of_heat_carrying_phonons_scattering": 13, "tunnelling_percent_of_conductivity": 15}, "ground_state": {"method": "r²SCAN+rVV10", "program": "dft", "energy_above_hull_meV_per_atom": 0, "magnetic_order": "none"}, "notes_on_the_results": {"notes": ["The conductivity would be 16% higher without four-phonon scattering, and unchanged in the relaxation-time approximation.", "Our own correction for the longest sound waves, which phono3py's mesh samples poorly, gives 14% of the conductivity.", "The grains' walls are taken to scatter every phonon. The conductivity in grains includes 0.13 W/(m K) of tunnelling, which was calculated again with the walls' scattering added to the modes' widths. The values by axis within one grain include tunnelling.", "Tunnelling isn't calculated again for the mean values without four-phonon scattering and with one isotope of each element, but is held at 0.13 W/(m K).", "By the fitted force constants, the lowest optical mode at Γ is 31 cm⁻¹, moving the atoms mostly perpendicular to c, with 63% of its kinetic energy on Te and 34% on Sb; and the lowest mode of the waves that double the cell, at Z, is 22 cm⁻¹, moving the atoms mostly perpendicular to c, with 69% of its kinetic energy on Te and 24% on Sb. Under 40 cm⁻¹ the fit can be off by tens of cm⁻¹, and can hide a weak instability. A mode can be low because its atoms are heavy, so these shares needn't show which atom is held most loosely.", "A separate calculation of its harmonic spectrum, by frozen waves, found no imaginary mode at its own wavevectors.", "The remaining notes are on the crystal's structure and ground state.", "The ground state's band edges weren't searched for again with spin–orbit coupling, so its gap with that may be too wide."]}, "run_times": {"this_property": ["Drawing of randomly displaced supercells: 2 s on 4 vCPUs (AMD EPYC).", "r²SCAN+rVV10 single point, 54 runs: from 9 s (84 atoms, 2 k-points) to 2.6 min (140 atoms, 2×2×2 k-mesh) on 16 vCPUs, summing to 25 min.", "r²SCAN DFPT permittivity and Born charges with their ground state (28 atoms, 18 k-points, 108-point k-mesh for the density and further k-points of its own for the field's response): 68 s on 16 vCPUs (AMD EPYC).", "phono3py and FourPhonon, phonon Boltzmann transport with three-phonon scattering and randomly sampled four-phonon processes, after a fit of force constants to given forces (28 atoms, 245 three-phonon q-points): 3.7 min on 16 vCPUs (AMD EPYC).", "Together these used 7.9 vCPU-hours."]}}